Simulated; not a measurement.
{"formula": "Ba2SiN2", "space_group": "Cmce", "property": "orbital make-up of the electronic states", "method": {"name": "r²SCAN, with Löwdin's projections of the states", "program": "our DFT code", "known_error": "In our tests on 61 crystals, our DFT code and VASP agreed within 0.05 eV on a centre and 1 point on a share nine times in ten, but another choice of orbitals often changes a share by 10 to 60% of itself, and typically moves a centre by 0.1 eV, or by 0.3 for an early metal's d and 0.7 for a metal's p."}, "notes": ["Our DFT code projects the states on free atoms' orbitals, made orthogonal by Löwdin's method, and our own script averages over energy, so counts and shares are approximate.", "A shell's centre is the mean energy of the middle 80% of its filled states, over all its element's atoms, and its marks are the means around their 10% and 90% points. Its count includes its share of the bonds, so a formally empty shell has one too.", "What a shell has below the lowest energy that is counted, as in the 2s bands of N, O and F, is left out, so its count can be short.", "Energies are from the Fermi level, and states are counted down to −12 eV, or −17 for Ba 5p. A shell may have gaps between its marks, so its centre is a mean and needn't be a level. Weight in a distant band can pull a mark far out, and the centre too.", "Densities of states are of both spins, and are converged to about 5%, except beside narrow peaks and in dips. Those at the Fermi level are averaged over about 0.1 eV, so beside a steep edge they take in its tail.", "The rest of the states lies in shells that aren't named, such as most elements' outer s, or in no orbital, as between the atoms. Most metals' empty p shells aren't projected on, so their neighbours' counts and shares take in part of that weight.", "The empty d shell of Ba is projected on for the shares, and not for the counts.", "The d shell of Ba is wide enough to take in part of the neighbours' states, so its weight at the Fermi level can be too high.", "These states are calculated without spin–orbit coupling, which would split Ba 5p."], "caution": "The crystal's structure or ground state is in some doubt; see the notes after the results.", "values": {"filled_shells": {"Ba 5p": {"electrons_per_atom": 5.9, "centre_eV": -13.49, "lower_mark_eV": -14.7, "upper_mark_eV": -12.8}, "Si 3p": {"electrons_per_atom": 1.9, "centre_eV": -3.37, "lower_mark_eV": -4.6, "upper_mark_eV": -0.9}, "N 2p": {"electrons_per_atom": 4.5, "centre_eV": -3.0, "lower_mark_eV": -5.1, "upper_mark_eV": -1.5}}, "states_at_the_fermi_level_per_eV_per_atom": 0.087, "mean_states_per_eV_per_atom_in_ranges_from_the_fermi_level": {"−1.5 to 0 eV": 0.25, "−0.3 to 0 eV": 0.1, "0 to 0.3 eV": 0.13, "0 to 1.5 eV": 0.28}, "shares_at_the_fermi_level_percent": {"N 2p": 30, "Ba 5d": 28, "Si 3p": 21, "the rest": 20}, "states_at_the_fermi_level_per_eV_per_atom_of_its_element": {"Ba 5d": 0.062, "Si 3p": 0.092, "N 2p": 0.065}}, "structure": {"cell": {"a": 5.867, "b": 11.624, "c": 12.768}, "sites": [["Ba", "8f", 0, 0.0541, 0.1421], ["Ba", "8f", 0, 0.1424, 0.5754], ["Si", "8f", 0, 0.2357, 0.3374], ["N", "8f", 0, 0.0904, 0.3623], ["N", "8f", 0, 0.1671, 0.9374]], "relaxed_in": "r²SCAN", "starting_structure": "a guess, made by putting other elements into a known structure and scaling its cell"}, "ground_state": {"method": "r²SCAN", "program": "our DFT code", "energy_above_hull_meV_per_atom": 201, "magnetic_order": "none"}, "notes_on_the_results": {"notes": ["Within 1.5 eV of the Fermi level the density of states, per eV and atom and averaged over about 0.1 eV, is highest (0.60) at −1.30 eV. It stays above half of that from −1.43 to −1.12 eV. Within 1.5 eV of the Fermi level it is lowest (0.075) at −0.05 eV.", "The remaining notes are on the crystal's structure and ground state.", "The ground state's bands, in r²SCAN, touch or overlap only slightly, and that functional can close a real gap."]}, "run_times": {"this_property": ["Our DFT code, r²SCAN single point with density of states, 2 runs (20 atoms, 147 k-points, 1,014-point k-mesh for the density of states): 71 to 87 s each on 16 vCPUs (AMD EPYC).", "Of these, the runs added for the analysis of the shells (methods run: r²SCAN) used 23 vCPU-minutes.", "Of these, the runs added for the analysis of the Fermi level (methods run: r²SCAN) used 19 vCPU-minutes.", "A calculation may also rest on runs that weren't added for it."]}}